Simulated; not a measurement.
{"material": "Fm-3m BaO(100) on F-43m InSb(110)", "family": "junctions of semiconductors and insulators", "design": {"substrate": "InSb", "film": "BaO", "fit": 1}, "method": "One abrupt interface between two stoichiometric slabs in vacuum, at 0 K, with the film strained to the substrate. Indices are on the axes of each space group's standard setting. Each crystal was relaxed beforehand in r²SCAN+rVV10 in VASP. The learned potential PET-MAD ranked its faces and endings, and with D3 chose the arrangement, and but for magnetic metals and some other magnets set the film's thinning and inner displacements and each slab's far face, which DFT holds as they are. r²SCAN+rVV10 in our DFT code (PAW, 480 eV, dipole correction) relaxed up to 6 Å on each side of the interface, and the same atoms of each slab alone, for up to three pairs of endings. The values are those of the pair with the highest work of separation less the cost of its two cuts, which is the potential's less what the bare slabs gain in DFT. Band edges are those of the unstrained bulk crystals in HSE06, plus any spin–orbit shift from r²SCAN in VASP, lined up by the atoms' potentials in each slab's middle, and followed to the interface along any field there.", "check_against_measurements": {"summary": "The valence offsets were compared with published measurements on 103 pairs, whatever face was measured, and the conduction offsets on 40, many of them derived from measured gaps. They were 0.91 and 0.93 eV off (root mean square). Half of the valence offsets were within 0.38 eV, but 19 missed by over 1 eV, and the worst by 3.9 eV. Sorted afterwards, those with a face that is said to be made neutral by a partly filled plane, or with a warning of a field, did no better than predicting no change, and those with a gap of over 6 eV were about 1.2 eV off. The work and the dipole are unchecked. About a fifth of the library was added after this comparison: most of its magnets, ordered alloys and semimetals, every crystal of over 24 atoms, and those with Pr, Nd or a noble gas.", "properties": {"valence offset": {"bar": "missed, with a mean error in a change of 0.92 eV, against a bar of 0.35 and 1.76 for predicting no change", "least_change_taken_as_resolved": "0.95 eV"}, "conduction offset": {"bar": "missed, with a mean error in a change of 0.70 eV, against a bar of 0.35 and 1.42 for predicting no change", "least_change_taken_as_resolved": "0.95 eV"}}}, "known_limit": "Our DFT code often warns that a k-mesh, which is shifted off Γ, lacks the crystal's symmetry. For 107 bulk crystals with that warning, the HSE06 gaps were within 0.1 eV of VASP's. Its effect on the slabs is untested.", "warnings": ["Nothing tests how far the two crystals would react in time, or whether this interface could be grown. Other faces, endings or oxygen contents can give very different values."], "caution": "Some of these results are doubtful; see the notes after them.", "substrate": {"formula": "InSb", "space_group": "F-43m", "lattice_lengths_A": [6.528, 6.528, 6.528], "face": "(110)", "cells_in_the_ending": 1, "outer_planes_before_relaxing": "InSb, InSb at 2.3 Å", "on_the_relaxed_bare_face": "each element's outermost atom lies at a depth of 0.0 Å for Sb and 0.8 Å for In", "hse06_gap_eV": 0.09, "r2scan_rvv10_gap_without_spin_orbit_coupling_eV": 0.09, "spin_orbit_coupling_included": true, "bare_ionisation_energy_eV": 4.59, "bare_electron_affinity_eV": 4.5}, "film": {"formula": "BaO", "space_group": "Fm-3m", "lattice_lengths_A": [5.516, 5.516, 5.516], "face": "(100)", "cells_in_the_ending": 1, "outer_planes_before_relaxing": "BaO, BaO at 2.8 Å", "on_the_relaxed_bare_face": "each element's outermost atom lies at a depth of 0.0 Å for Ba and 0.1 Å for O", "note": "The lattice lengths are the unstrained crystal's, and the bare levels the strained film's.", "hse06_gap_eV": 3.23, "r2scan_rvv10_gap_without_spin_orbit_coupling_eV": 2.27, "spin_orbit_coupling_included": true, "bare_ionisation_energy_eV": 4.04, "bare_electron_affinity_eV": 0.81}, "fit": "6 cells of BaO(100) on 3 of InSb(110), with [011] along [1-1-2], in 90.4 Å² and 144 atoms; the film is strained by +2.5% and −3.4% in the plane and +0.4% along its normal", "values": {"valence_offset_eV": -1.83, "conduction_offset_eV": 1.31, "work_of_separation_J_per_m2": 0.51, "shortest_distance_across_A": 2.13, "interface_dipole_eV": -2.38, "alignment": "straddling (type I), with the lower conduction edge in InSb and the higher valence edge in InSb"}, "standard_errors": {}, "definitions": {"valence_offset_eV": "The film's valence edge less the substrate's.", "conduction_offset_eV": "The film's conduction edge less the substrate's.", "work_of_separation_J_per_m2": "The energy to part the interface into two relaxed slabs, with the film still strained.", "shortest_distance_across_A": "The shortest distance between an atom of the substrate and one of the film.", "interface_dipole_eV": "How far joining raises the film's levels against the substrate's, from where a common vacuum level puts them."}, "search": ["the learned potential PET-MAD, with D3's dispersion, relaxed 32 placings, and has a work of separation of 0.54 J/m² for this one", "InSb ends, before relaxing and in one cell of its face, in InSb, InSb at 2.3 Å", "BaO ends, before relaxing and in one cell of its face, in BaO, BaO at 2.8 Å"], "other_endings": [], "bonding": "shortest distance across 2.13 Å (O–In, the film's atom first); contacts within 1.17 times their covalent radii and 0.7 Å of both atoms' shortest: O–In 2.2 per nm² at 2.13 Å, Ba–Sb 10.0 per nm² at 3.50–4.07 Å", "structure": {"cell_A": [[4.616, 6.528, 0.0], [-9.231, 6.528, 0.0], [0.0, 0.0, 53.76]], "symbols": "In Sb In Sb In Sb In Sb In Sb In Sb In Sb In Sb In Sb In Sb In Sb In Sb In Sb In Sb In Sb In Sb In Sb In Sb In Sb In Sb In Sb In Sb In Sb In Sb In Sb In Sb In Sb In Sb In Sb In Sb Ba O Ba O Ba O Ba O Ba O Ba O Ba O Ba O Ba O Ba O Ba O Ba O Ba O Ba O Ba O Ba O Ba O Ba O Ba O Ba O Ba O Ba O Ba O Ba O Ba O Ba O Ba O Ba O Ba O Ba O Ba O Ba O Ba O Ba O Ba O Ba O Ba O Ba O Ba O Ba O Ba O Ba O", "substrate_atoms": 60, "positions_from_the_learned_potential_A": [[-2.31, 10.26, 7.36], [-4.62, 11.63, 6.55], [-4.61, 6.47, 9.05], [-2.3, 8.11, 9.14], [-2.31, 9.79, 11.42], [-4.62, 11.42, 11.42], [-4.62, 6.53, 13.72], [-2.31, 8.16, 13.72], [-2.31, 9.79, 16.03], [-4.62, 11.42, 16.03], [-4.62, 6.53, 18.34], [-2.31, 8.16, 18.34], [-2.31, 9.79, 20.65], [-4.62, 11.42, 20.65], [-4.62, 6.53, 22.96], [-2.31, 8.16, 22.96], [-2.25, 9.69, 25.28], [-4.61, 11.27, 25.14], [-4.64, 6.48, 27.68], [-2.43, 8.41, 27.73], [2.3, 3.73, 7.36], [0.0, 5.1, 6.55], [-4.61, 13.0, 9.05], [-6.92, 8.11, 9.14], [2.31, 3.26, 11.42], [-0.0, 4.9, 11.42], [0.0, 0.0, 13.72], [-6.92, 8.16, 13.72], [-6.92, 9.79, 16.03], [-0.0, 4.9, 16.03], [0.0, 0.0, 18.34], [-6.92, 8.16, 18.34], [2.31, 3.26, 20.65], [-0.0, 4.9, 20.65], [0.0, 0.0, 22.96], [-6.92, 8.16, 22.96], [2.22, 3.26, 25.24], [0.02, 5.05, 25.42], [-0.07, 0.39, 26.83], [-6.95, 8.19, 27.57], [-2.31, 3.73, 7.36], [-4.62, 5.1, 6.55], [0.01, 6.47, 9.05], [2.31, 8.11, 9.14], [-2.31, 3.26, 11.42], [-4.62, 4.9, 11.42], [0.0, 6.53, 13.72], [-2.31, 1.63, 13.72], [-2.31, 3.26, 16.03], [-4.62, 4.9, 16.03], [0.0, 6.53, 18.34], [2.31, 8.16, 18.34], [-2.31, 3.26, 20.65], [-4.62, 4.9, 20.65], [0.0, 6.53, 22.96], [-2.31, 1.63, 22.96], [-2.27, 3.41, 25.15], [-4.64, 4.91, 25.31], [0.03, 6.9, 27.72], [-2.22, 1.96, 27.55], [0.79, 4.13, 47.21], [0.41, 6.83, 47.07], [0.41, 6.85, 44.48], [0.78, 4.13, 44.54], [0.79, 4.13, 41.69], [0.41, 6.85, 41.69], [0.41, 6.85, 38.92], [0.79, 4.13, 38.92], [0.79, 4.13, 36.15], [0.41, 6.85, 36.15], [0.35, 6.78, 33.47], [0.83, 4.2, 33.48], [-2.27, 6.35, 30.64], [0.21, 6.39, 29.79], [-5.36, 8.48, 47.21], [-5.75, 11.19, 47.07], [-5.74, 11.2, 44.48], [-5.37, 8.48, 44.54], [-5.36, 8.48, 41.69], [-5.75, 11.2, 41.69], [-5.75, 11.2, 38.92], [-5.36, 8.48, 38.92], [-5.36, 8.48, 36.15], [-5.75, 11.2, 36.15], [-5.75, 11.15, 33.38], [-5.36, 8.41, 33.18], [0.31, 3.63, 29.95], [-5.46, 11.23, 30.73], [-2.29, 6.3, 47.21], [-2.67, 9.01, 47.07], [-2.67, 9.03, 44.48], [-2.3, 6.3, 44.54], [-2.28, 6.3, 41.69], [-2.67, 9.02, 41.69], [-2.67, 9.02, 38.92], [-2.28, 6.3, 38.92], [-2.28, 6.3, 36.15], [-2.67, 9.02, 36.15], [-2.59, 9.14, 33.38], [-2.3, 6.33, 33.33], [-5.09, 8.8, 30.55], [-2.57, 9.3, 30.93], [3.1, 7.39, 47.21], [-1.9, 3.57, 47.07], [-1.9, 3.59, 44.48], [3.09, 7.39, 44.54], [3.1, 7.39, 41.69], [-1.9, 3.58, 41.69], [-1.9, 3.58, 38.92], [3.1, 7.39, 38.92], [3.1, 7.39, 36.15], [-1.9, 3.58, 36.15], [-1.88, 3.49, 33.33], [2.92, 7.28, 33.37], [0.06, 9.71, 30.3], [-2.06, 3.78, 30.83], [-3.06, 11.74, 47.21], [-8.06, 7.92, 47.07], [-8.05, 7.94, 44.48], [-3.06, 11.74, 44.54], [-3.05, 11.74, 41.69], [-8.05, 7.93, 41.69], [-8.05, 7.93, 38.92], [-3.05, 11.74, 38.92], [-3.05, 11.74, 36.15], [-8.05, 7.93, 36.15], [-8.06, 7.96, 33.32], [-2.93, 11.85, 33.44], [2.86, 7.02, 30.68], [0.68, 1.27, 30.85], [0.02, 9.56, 47.21], [-4.98, 5.75, 47.07], [-4.98, 5.76, 44.48], [0.01, 9.56, 44.54], [0.02, 9.57, 41.69], [-4.98, 5.76, 41.69], [-4.98, 5.76, 38.92], [0.02, 9.57, 38.92], [0.02, 9.57, 36.15], [-4.98, 5.76, 36.15], [-4.95, 5.77, 33.46], [0.07, 9.58, 33.29], [-3.01, 11.92, 30.36], [-4.77, 5.75, 29.68]], "relaxed_positions_A": [[-2.31, 10.26, 7.36], [-4.62, 11.63, 6.55], [-4.61, 6.47, 9.05], [-2.3, 8.11, 9.14], [-2.31, 9.79, 11.42], [-4.62, 11.42, 11.42], [-4.62, 6.53, 13.72], [-2.31, 8.16, 13.72], [-2.31, 9.79, 16.03], [-4.62, 11.42, 16.03], [-4.62, 6.53, 18.34], [-2.31, 8.16, 18.34], [-2.31, 9.79, 20.65], [-4.62, 11.42, 20.65], [-4.62, 6.53, 22.96], [-2.31, 8.16, 22.96], [-2.25, 9.68, 25.29], [-4.61, 11.27, 25.16], [-4.65, 6.5, 27.69], [-2.42, 8.4, 27.73], [2.3, 3.73, 7.36], [0.0, 5.1, 6.55], [-4.61, 13.0, 9.05], [-6.92, 8.11, 9.14], [2.31, 3.26, 11.42], [0.0, 4.9, 11.42], [0.0, 0.0, 13.72], [-6.92, 8.16, 13.72], [-6.92, 9.79, 16.03], [0.0, 4.9, 16.03], [0.0, 0.0, 18.34], [-6.92, 8.16, 18.34], [2.31, 3.26, 20.65], [0.0, 4.9, 20.65], [0.0, 0.0, 22.96], [-6.92, 8.16, 22.96], [2.22, 3.26, 25.25], [0.02, 5.05, 25.42], [-0.06, 0.4, 26.86], [-6.95, 8.22, 27.58], [-2.31, 3.73, 7.36], [-4.62, 5.1, 6.55], [0.01, 6.47, 9.05], [2.31, 8.11, 9.14], [-2.31, 3.26, 11.42], [-4.62, 4.9, 11.42], [0.0, 6.53, 13.72], [-2.31, 1.63, 13.72], [-2.31, 3.26, 16.03], [-4.62, 4.9, 16.03], [0.0, 6.53, 18.34], [2.31, 8.16, 18.34], [-2.31, 3.26, 20.65], [-4.62, 4.9, 20.65], [0.0, 6.53, 22.96], [-2.31, 1.63, 22.96], [-2.27, 3.4, 25.15], [-4.64, 4.91, 25.32], [0.03, 6.9, 27.72], [-2.23, 1.98, 27.56], [0.79, 4.13, 47.2], [0.4, 6.84, 47.06], [0.41, 6.85, 44.47], [0.78, 4.13, 44.53], [0.79, 4.13, 41.68], [0.4, 6.85, 41.68], [0.4, 6.85, 38.91], [0.79, 4.13, 38.91], [0.79, 4.13, 36.14], [0.4, 6.85, 36.14], [0.35, 6.79, 33.46], [0.83, 4.22, 33.47], [-2.27, 6.34, 30.63], [0.2, 6.4, 29.78], [-5.37, 8.48, 47.2], [-5.75, 11.19, 47.06], [-5.75, 11.2, 44.47], [-5.38, 8.48, 44.53], [-5.37, 8.48, 41.68], [-5.75, 11.2, 41.68], [-5.75, 11.2, 38.91], [-5.37, 8.48, 38.91], [-5.37, 8.48, 36.14], [-5.75, 11.2, 36.14], [-5.74, 11.16, 33.38], [-5.36, 8.41, 33.19], [0.34, 3.64, 29.98], [-5.48, 11.24, 30.75], [-2.29, 6.3, 47.2], [-2.67, 9.01, 47.06], [-2.67, 9.03, 44.47], [-2.3, 6.3, 44.53], [-2.29, 6.31, 41.68], [-2.67, 9.03, 41.68], [-2.67, 9.03, 38.91], [-2.29, 6.31, 38.91], [-2.29, 6.31, 36.14], [-2.67, 9.03, 36.14], [-2.59, 9.13, 33.39], [-2.3, 6.32, 33.33], [-5.09, 8.8, 30.56], [-2.59, 9.29, 30.94], [3.1, 7.39, 47.2], [-1.91, 3.57, 47.06], [-1.9, 3.59, 44.47], [3.09, 7.39, 44.53], [3.1, 7.39, 41.68], [-1.9, 3.59, 41.68], [-1.9, 3.59, 38.91], [3.1, 7.39, 38.91], [3.1, 7.39, 36.14], [-1.9, 3.59, 36.14], [-1.88, 3.51, 33.33], [2.94, 7.28, 33.38], [0.05, 9.71, 30.33], [-2.06, 3.79, 30.83], [-3.06, 11.74, 47.2], [-8.06, 7.93, 47.06], [-8.06, 7.94, 44.47], [-3.07, 11.74, 44.53], [-3.06, 11.74, 41.68], [-8.06, 7.94, 41.68], [-8.06, 7.94, 38.91], [-3.06, 11.74, 38.91], [-3.06, 11.74, 36.14], [-8.06, 7.94, 36.14], [-8.07, 7.97, 33.32], [-2.92, 11.86, 33.38], [2.85, 7.04, 30.7], [0.67, 1.28, 30.86], [0.02, 9.57, 47.2], [-4.98, 5.75, 47.06], [-4.98, 5.76, 44.47], [0.01, 9.57, 44.53], [0.02, 9.57, 41.68], [-4.98, 5.76, 41.68], [-4.98, 5.76, 38.91], [0.02, 9.57, 38.91], [0.02, 9.57, 36.14], [-4.98, 5.76, 36.14], [-4.94, 5.78, 33.44], [0.07, 9.59, 33.25], [-3.01, 11.92, 30.44], [-4.78, 5.76, 29.69]], "largest_force_eV_per_A": 0.053}, "notes_on_the_results": {"warnings": ["r²SCAN inverts InSb's bands, at least with spin–orbit coupling, so its shifts are those of its p and s levels at Γ, which were told apart once beforehand. Its edges are less sure for that."]}, "run_times": ["structure search with the learned potential PET-MAD and D3 (144 atoms): 170 s on 16 vCPUs (AMD EPYC).", "r²SCAN+rVV10 potentials and edges of a bulk crystal in our DFT code, 2 runs (2 atoms): 4 to 5 s each on 16 vCPUs (AMD EPYC).", "HSE06 band edges of a bulk crystal in our DFT code, 2 runs (2 atoms): 5 to 6 s each on 16 vCPUs (AMD EPYC).", "r²SCAN+rVV10 relaxation of a slab in our DFT code, 3 runs (60 to 144 atoms): 45 to 1,080 s each on 16 vCPUs (AMD EPYC, Intel Xeon).", "r²SCAN+rVV10 single point of a slab in our DFT code, 3 runs (60 to 144 atoms): 37 to 333 s each on 16 vCPUs (AMD EPYC, Intel Xeon)."]}